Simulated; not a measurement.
{"formula": "Ca2GeB2O7", "space_group": "P-42_1m", "property": "lattice thermal conductivity", "of": {"temperature_K": 300}, "method": {"name": "the phonons' Boltzmann equation with three-phonon, four-phonon and isotope scattering, and wave-like tunnelling between branches, on forces from r²SCAN", "program": "The DFT code, phono3py 4.13 and FourPhonon 1.3, with our own scripts for the force constants", "known_error": "In our test of r²SCAN near 300 K on 44 crystals that are bonded in three dimensions, it lay typically 13% above single crystals' measured values and 50% above polycrystals', and one in ten was off by a factor of 2."}, "notes": ["The crystal is taken as perfectly ordered, and any mixing of its elements on one kind of site, as in a solid solution, would usually lower the conductivity, and greatly if their masses differ widely.", "The conductivity is a mean over directions, for the perfect lattice as it is at 0 K, whether or not that survives to this temperature.", "The force constants were fitted to the forces in 58 randomly displaced supercells, with Born charges found by perturbation theory with r²SCAN.", "The strongest bonds set the cubic forces' share, which says little of a loosely held atom.", "The carriers' medians are weighted by the heat that each mode carries, and that of the free path needn't be the product of the other two. These medians follow whichever modes still carry the heat, so more scattering can raise them.", "Branches are counted from the lowest at each wavevector.", "The phonons' mesh has 225 wavevectors, and a listed mode's share of the heat is that of all its equivalent wavevectors together. The modes nearest Γ also stand for the longer waves that the mesh misses, so their shares, and those of the lowest frequencies, depend on the mesh.", "Tunnelling between branches is in the conductivity, and is left out of the shares of the heat and of the medians.", "An element's sites are numbered in the order in which the structure lists them.", "Wavevectors q are in the reciprocal axes of the conventional cell.", "The remaining notes are on the crystal's structure and ground state.", "The gap in r²SCAN is typically 20 to 30% too narrow, by our tests."], "values": {"conductivity_W_per_m_K": 7.1, "conductivity_by_axis_W_per_m_K": {"a": 7.6, "b": 7.6, "c": 6.2}, "isotopically_pure_conductivity_W_per_m_K": 7.2, "conductivity_in_100_nm_grains_W_per_m_K": 4.6, "conductivity_by_axis_within_one_100_nm_grain_W_per_m_K": {"a": 4.9, "b": 4.9, "c": 4.0}, "frequency_below_which_heat_is_carried_in_100_nm_grains_cm-1": {"50%": 95, "90%": 237}, "percent_of_heat_by_the_lowest_three_branches_in_100_nm_grains": 74, "lattice_thermal_diffusivity_mm2_per_s": 2.8, "isochoric_heat_capacity_MJ_per_m3_K": 2.54, "heat_carriers": {"median_free_path_nm": 47, "median_speed_km_per_s": 4.4, "median_lifetime_ps": 11, "percent_of_heat_capacity_that_carries_half_the_heat": 0.57}, "frequency_below_which_heat_is_carried_cm-1": {"50%": 86, "90%": 170}, "percent_of_heat_by_frequency_cm-1": {"0 to 50": 13, "50 to 100": 51, "100 to 150": 23, "150 to 200": 5, "200 to 250": 3, "250 to 300": 2, "over 300": 4}, "percent_of_heat_by_branch": {"1": 20, "2": 34, "3": 29, "4": 2, "5": 2, "6": 2, "7 to 72": 11}, "modes_that_carry_the_most_heat": [{"branch": 2, "at": "q = (1/5, 0, 0)", "equivalent_wavevectors": 4, "frequency_cm-1": 46, "speed_km_per_s": 4.8, "lifetime_ps": 43, "percent_of_heat": 8.7}, {"branch": 3, "at": "q = (1/5, 0, 0)", "equivalent_wavevectors": 4, "frequency_cm-1": 77, "speed_km_per_s": 7.9, "lifetime_ps": 16, "percent_of_heat": 8.3}, {"branch": 2, "at": "q = (1/5, 0, 1/9)", "equivalent_wavevectors": 8, "frequency_cm-1": 58, "speed_km_per_s": 4.5, "lifetime_ps": 21, "percent_of_heat": 6.0}, {"branch": 3, "at": "q = (0, 0, 1/9)", "equivalent_wavevectors": 2, "frequency_cm-1": 61, "speed_km_per_s": 7.7, "lifetime_ps": 27, "percent_of_heat": 5.3}, {"branch": 1, "at": "q = (1/5, 0, 1/9)", "equivalent_wavevectors": 8, "frequency_cm-1": 56, "speed_km_per_s": 4.6, "lifetime_ps": 18, "percent_of_heat": 5.1}, {"branch": 3, "at": "q = (1/5, 1/5, 0)", "equivalent_wavevectors": 4, "frequency_cm-1": 110, "speed_km_per_s": 7.8, "lifetime_ps": 11, "percent_of_heat": 4.9}, {"branch": 3, "at": "q = (1/5, 0, 1/9)", "equivalent_wavevectors": 8, "frequency_cm-1": 93, "speed_km_per_s": 7.1, "lifetime_ps": 6.0, "percent_of_heat": 4.1}, {"branch": 3, "at": "q = (1/5, 1/5, 1/9)", "equivalent_wavevectors": 8, "frequency_cm-1": 120, "speed_km_per_s": 7.1, "lifetime_ps": 5.6, "percent_of_heat": 3.4}], "heat_capacity_weighted_anharmonic_linewidth_percent_of_frequency": 1.7, "cubic_forces_at_classical_thermal_displacements_percent_of_harmonic": 13, "four_phonon_percent_of_heat_carrying_phonons_scattering": 4, "tunnelling_percent_of_conductivity": 7}, "structure": {"cell": {"a": 7.247, "c": 4.814}, "sites": [["Ca", "4e", 0.1595, 0.6595, 0.4907], ["Ge", "2a", 0, 0, 0], ["B", "4e", 0.3687, 0.8687, 0.0459], ["O", "2c", 0, 0.5, 0.838], ["O", "4e", 0.355, 0.855, 0.76], ["O", "8f", 0.0792, 0.1851, 0.7978]], "relaxed_in": "r²SCAN", "starting_structure": "a guess, made by putting other elements into another crystal's structure, and relaxing or resizing it with learned potentials"}, "ground_state": {"method": "r²SCAN", "program": "dft", "energy_above_hull_meV_per_atom": 0, "magnetic_order": "none"}, "notes_on_the_results": {"notes": ["The conductivity would be 5% higher without four-phonon scattering, and unchanged in the relaxation-time approximation.", "Our own correction for the longest sound waves, which phono3py's mesh samples poorly, gives 20% of the conductivity.", "The grains' walls are taken to scatter every phonon. The conductivity in grains includes 0.48 W/(m K) of tunnelling, which was calculated again with the walls' scattering added to the modes' widths. The values by axis within one grain include tunnelling.", "Tunnelling isn't calculated again for the mean values without four-phonon scattering and with one isotope of each element, but is held at 0.48 W/(m K).", "By the fitted force constants, the lowest optical mode at Γ is 136 cm⁻¹, with 44% of its kinetic energy on O (26% on O3 and 13% on O1), 27% on Ca and 26% on Ge; and the lowest mode of the waves that double the cell, at X, is 95 cm⁻¹, with 39% of its kinetic energy on O (23% on O3), 29% on Ca and 26% on Ge. A mode can be low because its atoms are heavy, so these shares needn't show which atom is held most loosely.", "A separate calculation of its harmonic spectrum, by frozen waves, found no imaginary mode at its own wavevectors."]}, "run_times": {"this_property": ["Drawing of randomly displaced supercells: 2 s on 4 vCPUs (Intel Xeon).", "r²SCAN single point, 58 runs: from 8 s (96 atoms, 4 k-points) to 22 s (120 atoms, 2×2×2 k-mesh) on 16 vCPUs (AMD EPYC), summing to 12 min.", "r²SCAN single point, 4 runs (72 atoms, 4 k-points): 15 to 17 s each on 4 vCPUs (AMD EPYC), summing to 64 s.", "r²SCAN DFPT permittivity and Born charges with their ground state (24 atoms, 48 k-points, further k-points of its own for the field's response): 13 s on 16 vCPUs (AMD EPYC).", "phono3py and FourPhonon, phonon Boltzmann transport with three-phonon scattering and randomly sampled four-phonon processes, after a fit of force constants to given forces (24 atoms, 225 three-phonon q-points): 3.2 min on 16 vCPUs (AMD EPYC).", "Together these used 4.3 vCPU-hours."]}}